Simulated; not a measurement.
{"property": "nucleation of a metal on a surface: a small cluster, flat against heaped", "metal": "W", "atoms": 3, "substrate": "bare monoclinic HfO₂(-111)", "series": ["W clusters on bare monoclinic HfO₂(-111), by the number of atoms", "Clusters of 3 atoms on bare monoclinic HfO₂(-111), by the metal", "Clusters of 3 W atoms, by the substrate"], "slab": "The slab was cut from the bulk crystal, with 3 trilayers, of which the lowest is held. Its back is bare and relaxed. Its cell has 108 atoms.", "method": "Plane-wave PAW DFT, with a dipole correction, a 2×2 k-mesh and 0.03 eV of Gaussian smearing, from which the energies are extrapolated to none. r²SCAN+rVV10 (cutoff 570 eV) chose the structures. PBEsol (510 eV) and rev-vdW-DF2 (510 eV) relaxed those again wherever they give a value, with no wider search. All are on r²SCAN+rVV10's lattice. In the DFT code each final energy had a search for lower electronic states with collinear spins, which doesn't try every magnetic order. There is no spin–orbit, zero-point or thermal term, and no vibrations were calculated. The free atom is in each method's lowest state, which needn't be the real atom's.", "search": "The learned potentials PET-MAD-S v1.6.0 and PET-OMat-S v1.0.0 (with D3) and a third one relaxed 370 random, grown and altered starts, and any that split or came within 4.3 Å of its periodic image was dropped. r²SCAN+rVV10 at 450 eV on a 1×1 k-mesh shifted off Γ began to relax 21 of their low structures, and went on with 6, of which 3 had the full settings. A potential also chose some of the relaxations' steps, but every structure here ends on DFT's own forces (at most 0.06 eV/Å, or 0.08 in the other relaxed methods).", "definitions": "A cluster is heaped if an atom sits on top of others, or stands over 1.2 Å above one and clearly further from the slab, so an upright one counts. Any other is called flat, and can be tilted, puckered or even three-dimensional. Either may be a saddle. One under which a bond of the slab has parted counts apart, as reacted. Reactions, alloying and defects weren't searched for. But for their difference, the energies are of the lower of flat and heaped, and a positive binding is a gain.", "known_errors": "This method missed our own marks against measurements. In r²SCAN+rVV10, dimers' binding on metals had a median error of 47% (0.09 eV; always guessing the measured median gives 34%), too strong in 6 of 14, with the right sign in 10 of 11 changes over 0.1 eV. Lone atoms' binding, nearly all on metals, had a median error of 26% (0.53 eV; always guessing the measured median gives 15%), too strong in 21 of 26, with the right sign in 48 of 62 changes over 0.1 eV. Whether the flat cluster of six is the lower gave the observed wetting in 50 of 59 pairs, and wrongly said 'wets' in 9 and 'does not wet' in 0, while guessing that metals alone are wetted gets 50. No nitride, silica or passivated face was among these. A search of twice the effort from another seed, on 25 random pairs of this sort, ended over 0.1 eV lower for 8 of 129 structures and as much higher for 1 (by at most 1.2 eV, or 11% of that one's binding against free atoms). It found 6 forms that the first hadn't, and missed 3. With a denser mesh (and a metal one layer thicker) or a wider sheet, the binding per atom of 12 clusters of four against free atoms moved by at most 0.09 eV (2%). Heaped less flat moved by at most 0.11 eV (10% of its mean size), but for one case whose new search missed the lowest heap, by 2.0 eV.", "doubts": ["Some of these results are doubtful; see the notes after them."], "note": "Its flat form's atoms differ in height by 0.8 Å, so that form isn't a level layer.", "energies_eV": {"heaped less flat, for the whole cluster (positive if flat is lower)": {"r²SCAN+rVV10": 0.52, "PBEsol": 0.28, "rev-vdW-DF2": 0.23}, "binding per atom, against lone adatoms": {"r²SCAN+rVV10": 2.34, "PBEsol": 2.59, "rev-vdW-DF2": 2.53}, "binding of the last atom, against a lone adatom": {"r²SCAN+rVV10": 3.89, "PBEsol": 3.96, "rev-vdW-DF2": 3.83}, "energy per atom over the bulk metal": {"r²SCAN+rVV10": 3.74, "PBEsol": 3.74, "rev-vdW-DF2": 3.57}, "binding per atom, against free atoms": {"r²SCAN+rVV10": 4.62, "PBEsol": 5.4, "rev-vdW-DF2": 5.16}}, "agreement_on_the_sign": {"heaped less flat, for the whole cluster (positive if flat is lower)": "all 3 methods agree", "binding per atom, against lone adatoms": "all 3 methods agree"}, "reacted_over_the_lowest_intact_in_r²SCAN+rVV10_eV": -0.26, "structures_in_r²SCAN+rVV10": {"surface_cell_ang": [[11.87, 0.0], [-4.94, 11.03]], "flat": {"shape": "planar", "raised_atoms": 0, "distances_between_neighbours_ang": [2.29, 2.34, 2.77], "each_atom's_nearest_in_the_slab_ang": ["O 2.00, O 2.14", "O 2.09", "Hf 2.83"], "heights_over_the_clean_slab's_highest_atom_but_H_ang": [0.73, 1.04, 1.55], "largest_move_of_a_slab_atom_but_H_ang": 0.78, "bader_charge_e": 0.58, "atoms'_Hirshfeld_moments_muB": [0.4, 1.3, 0.1], "moment_of_the_cell_muB": 2.0, "highest_filled_and_lowest_empty_level_on_the_mesh_from_the_vacuum_eV": [-4.15, -3.17], "binding_within_the_cluster_lifted_off_and_frozen_eV": 7.32, "binding_of_that_frozen_cluster_to_the_slab_eV": 6.53, "distance_to_its_periodic_image_ang": 9.8, "atoms_from_its_middle_ang": ["W 1.45 0.32 -0.38", "W -0.80 -1.27 -0.06", "W -0.65 0.95 0.44"], "nearest_slab_atoms_ang": ["O 1.17 0.33 -2.35", "O -2.47 -2.09 -1.03", "O 3.28 1.24 -1.01", "O 0.16 -3.35 -1.50", "Hf 1.94 2.44 -2.13", "Hf 1.41 -1.81 -2.24", "Hf -1.03 0.78 -2.36", "O -0.67 -1.26 -3.05", "O 3.47 -1.15 -2.23", "Hf -1.59 -3.18 -2.66"]}, "heaped": {"shape": "planar", "raised_atoms": 1, "distances_between_neighbours_ang": [2.28, 2.38, 2.6], "each_atom's_nearest_in_the_slab_ang": ["O 2.13, O 2.21", "O 2.20, O 2.20", "O 3.39"], "heights_over_the_clean_slab's_highest_atom_but_H_ang": [0.78, 0.73, 2.02], "largest_move_of_a_slab_atom_but_H_ang": 0.4, "bader_charge_e": 0.6, "atoms'_Hirshfeld_moments_muB": [0.2, -0.6, 0.4], "moment_of_the_cell_muB": 0.0, "highest_filled_and_lowest_empty_level_on_the_mesh_from_the_vacuum_eV": [-4.12, -3.17], "binding_within_the_cluster_lifted_off_and_frozen_eV": 7.51, "binding_of_that_frozen_cluster_to_the_slab_eV": 5.82, "distance_to_its_periodic_image_ang": 10.0, "atoms_from_its_middle_ang": ["W -0.64 -1.27 -0.40", "W -0.34 1.31 -0.44", "W 0.98 -0.04 0.84"], "nearest_slab_atoms_ang": ["O -0.91 -3.27 -1.07", "O -0.54 1.29 -2.63", "O -0.36 3.41 -1.11", "O -1.37 -1.16 -2.48", "Hf 0.75 -0.52 -2.52", "Hf -2.54 0.61 -2.32", "Hf 0.87 2.87 -2.72", "Hf -2.65 -2.78 -2.16", "O -3.06 2.77 -1.70", "O -3.73 -0.95 -1.65", "O 2.75 -1.00 -1.89"]}, "reacted": {"shape": "planar", "distances_between_neighbours_ang": [2.35, 2.38, 2.79], "each_atom's_nearest_in_the_slab_ang": ["O 2.00, O 2.11", "Hf 2.76", "O 1.96, O 2.01"], "heights_over_the_clean_slab's_highest_atom_but_H_ang": [0.98, 1.42, 0.76], "slab_bonds_parted": {"Hf–O": 2}, "largest_move_of_a_slab_atom_but_H_ang": 2.67, "bader_charge_e": 0.88, "atoms'_Hirshfeld_moments_muB": [0.6, 0.2, 0.6], "moment_of_the_cell_muB": 2.0, "highest_filled_and_lowest_empty_level_on_the_mesh_from_the_vacuum_eV": [-3.8, -2.97], "distance_to_its_periodic_image_ang": 9.5, "atoms_from_its_middle_ang": ["W -0.93 -1.21 -0.07", "W -0.58 1.07 0.37", "W 1.51 0.13 -0.29"], "nearest_slab_atoms_ang": ["O 0.99 -1.71 0.14", "O 3.09 1.18 -0.95", "O -2.61 -2.10 -0.96", "Hf -1.30 0.67 -2.27", "Hf 1.18 -1.95 -2.12", "Hf 1.69 2.35 -2.04", "O -0.08 -3.52 -1.52", "O 3.24 -1.26 -2.15", "O -0.77 -1.30 -3.03", "Hf -1.81 -3.26 -2.60"]}}, "lone_adatom": {"binding_against_the_free_atom_eV": {"r²SCAN+rVV10": 2.27, "PBEsol": 2.81, "rev-vdW-DF2": 2.63}, "in_r²SCAN+rVV10": {"each_atom's_nearest_in_the_slab_ang": ["O 1.96, O 2.10"], "heights_over_the_clean_slab's_highest_atom_but_H_ang": [0.57], "largest_move_of_a_slab_atom_but_H_ang": 0.41, "bader_charge_e": 0.36, "atoms'_Hirshfeld_moments_muB": [1.6], "moment_of_the_cell_muB": 2.0, "highest_filled_and_lowest_empty_level_on_the_mesh_from_the_vacuum_eV": [-4.25, -3.09]}}, "free_atom's_unpaired_electrons": {"r²SCAN+rVV10": 6.0, "PBEsol": 6.0, "rev-vdW-DF2": 6.0, "HSE06+D3(BJ)": 6.0}, "bulk_metal_cohesive_energy_eV": {"r²SCAN+rVV10": 8.35, "PBEsol": 9.14, "rev-vdW-DF2": 8.73}, "clean_slab_in_r²SCAN+rVV10": {"band_edges_from_the_vacuum_on_a_2x2_mesh_through_Gamma_eV": [-6.84, -2.35]}, "other_runs": "Those of the lone adatom, the clean slab and the other references are in this pair's record of two atoms, and each smaller cluster's in its own.", "notes_on_the_results": {"doubts": ["With 1, 2 and 3 W a reacted structure lies lower in r²SCAN+rVV10, so the intact ones that the energies use are only metastable."]}, "run_times": ["relaxations with a learned potential, and not DFT, 4 runs (111 atoms): 1 to 14 s each on one shared H100.", "search for a cluster's structures on the learned potential PET-MAD-S v1.6.0 (111 atoms): 680 s on 8 vCPUs (AMD EPYC).", "search for a cluster's structures on the learned potential PET-OMat-S v1.0.0 (111 atoms): 576 s on 8 vCPUs (AMD EPYC).", "r²SCAN+rVV10 points of a first look at a cluster, in the DFT code, 12 runs (111 atoms): 404 to 1,349 s each on 8 vCPUs (AMD EPYC).", "r²SCAN+rVV10 points of a first look at a cluster (first steps chosen on PET-OMat-S v1.0.0, corrected to them), in the DFT code, 6 runs (111 atoms): 501 to 1,090 s each on 8 vCPUs (AMD EPYC).", "r²SCAN+rVV10 points of a first look at a cluster (first steps chosen on PET-MAD-S v1.6.0, corrected to them), in the DFT code, 3 runs (111 atoms): 443 to 759 s each on 8 vCPUs (AMD EPYC).", "r²SCAN+rVV10 points that relax a cluster, in the DFT code, 5 runs (111 atoms): 249 to 580 s each on 8 vCPUs (AMD EPYC).", "r²SCAN+rVV10 points that relax a cluster (first steps chosen on PET-MAD-S v1.6.0, corrected to them), in the DFT code (111 atoms): 157 s on 8 vCPUs (AMD EPYC).", "r²SCAN+rVV10 points that relax a cluster, with the search for lower states, in the DFT code, 2 runs (111 atoms): 1,364 to 1,388 s each on 16 vCPUs (AMD EPYC).", "r²SCAN+rVV10 points that relax a cluster, with the search for lower states (first steps chosen on PET-MAD-S v1.6.0, corrected to them), in the DFT code (111 atoms): 1,008 s on 16 vCPUs (AMD EPYC).", "PBEsol points that relax a cluster, with the search for lower states, in the DFT code, 2 runs (111 atoms): 622 to 714 s each on 16 vCPUs (AMD EPYC).", "rev-vdW-DF2 points that relax a cluster, with the search for lower states, in the DFT code, 2 runs (111 atoms): 624 to 644 s each on 16 vCPUs (AMD EPYC).", "r²SCAN+rVV10 single points of a cluster lifted off its slab, with the search for lower states, in the DFT code, 2 runs (3 atoms): 253 to 271 s each on 8 vCPUs (AMD EPYC)."]}